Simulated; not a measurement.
{"property": "nucleation of a metal on a surface: a small cluster, flat against heaped", "metal": "Sb", "atoms": 4, "substrate": "θ-TaN(0001), with a full layer of NH in the places of the next N", "series": ["Sb clusters on θ-TaN(0001), with a full layer of NH in the places of the next N, by the number of atoms", "Clusters of 4 atoms on θ-TaN(0001), with a full layer of NH in the places of the next N, by the metal", "Clusters of 4 Sb atoms, by the substrate"], "slab": "The slab was cut from the bulk crystal, with 7 atomic layers, and Ta outermost on both sides before its top was covered. The lowest 3 are held at the bulk's places. Its cell has 108 atoms. θ-TaN has the structure of WC, and isn't the usual hexagonal phase, ε. Barrier films are mostly cubic or amorphous. The full, ordered layer is an idealised ending.", "method": "Plane-wave PAW DFT, with a dipole correction, a 3×3 k-mesh and 0.15 eV of Gaussian smearing, from which the energies are extrapolated to none. PBEsol (cutoff 510 eV) chose the structures. r²SCAN+rVV10 (510 eV) and RPBE (510 eV) relaxed those again wherever they give a value, with no wider search. All are on r²SCAN+rVV10's lattice. In the DFT code each final energy had a search for lower electronic states with collinear spins, which doesn't try every magnetic order. There is no spin–orbit, zero-point or thermal term, and no vibrations were calculated. The free atom is in each method's lowest state, which needn't be the real atom's.", "search": "The learned potentials PET-MAD-S v1.6.0 and PET-OMat-S v1.0.0 (with D3) and a third one relaxed 522 random, grown and altered starts, some of them as deep as the lone adatom, and any that split or came within 4.3 Å of its periodic image was dropped. PBEsol at 450 eV on a 2×2 k-mesh shifted off Γ began to relax 25 of their low structures, and went on with 8, of which 4 had the full settings. A potential also chose some of the relaxations' steps, but every structure here ends on DFT's own forces (at most 0.06 eV/Å, or 0.08 in the other relaxed methods). The lone adatom was relaxed from a structure that another search had found.", "definitions": "A cluster is heaped if an atom sits on top of others, or stands over 1.2 Å above one and clearly further from the slab, so an upright one counts. Any other is called flat, and can be tilted, puckered or even three-dimensional. Either may be a saddle. One under which a bond of the slab has parted counts apart, as reacted. Reactions, alloying and defects weren't searched for. But for their difference, the energies are of the lower of flat and heaped, and a positive binding is a gain.", "known_errors": "This method missed our own marks against measurements. In r²SCAN+rVV10, dimers' binding on metals had a median error of 47% (0.09 eV; always guessing the measured median gives 34%), too strong in 6 of 14, with the right sign in 10 of 11 changes over 0.1 eV. Lone atoms' binding, nearly all on metals, had a median error of 26% (0.53 eV; always guessing the measured median gives 15%), too strong in 21 of 26, with the right sign in 48 of 62 changes over 0.1 eV. Whether the flat cluster of six is the lower gave the observed wetting in 50 of 59 pairs, and wrongly said 'wets' in 9 and 'does not wet' in 0, while guessing that metals alone are wetted gets 50. No nitride, silica or passivated face was among these. A search of twice the effort from another seed, on 25 random pairs of this sort, ended over 0.1 eV lower for 8 of 129 structures and as much higher for 1 (by at most 1.2 eV, or 11% of that one's binding against free atoms). It found 6 forms that the first hadn't, and missed 3. With a denser mesh (and a metal one layer thicker) or a wider sheet, the binding per atom of 12 clusters of four against free atoms moved by at most 0.09 eV (2%). Heaped less flat moved by at most 0.11 eV (10% of its mean size), but for one case whose new search missed the lowest heap, by 2.0 eV.", "doubts": ["Some of these results are doubtful; see the notes after them."], "energies_eV": {"heaped less flat, for the whole cluster (positive if flat is lower)": {"PBEsol": -1.6, "r²SCAN+rVV10": -1.42, "RPBE": -1.58}, "binding per atom, against lone adatoms": {"PBEsol": 1.51, "r²SCAN+rVV10": 1.53, "RPBE": 1.96}, "binding of the last atom, against a lone adatom": {"PBEsol": 2.64, "r²SCAN+rVV10": 2.63}, "binding per atom, against free atoms": {"PBEsol": 2.69, "r²SCAN+rVV10": 2.43, "RPBE": 2.13}, "binding against two clusters, of 2 and 2 atoms": {"PBEsol": 3.09, "r²SCAN+rVV10": 2.98, "RPBE": 2.71}}, "agreement_on_the_sign": {"heaped less flat, for the whole cluster (positive if flat is lower)": "all 3 methods agree", "binding per atom, against lone adatoms": "all 3 methods agree"}, "structures_in_PBEsol": {"surface_cell_ang": [[10.15, 0.0], [-5.07, 8.79]], "flat": {"shape": "planar", "raised_atoms": 0, "distances_between_neighbours_ang": [2.76, 2.76, 2.78, 2.78], "each_atom's_nearest_in_the_slab_ang": ["H 2.61", "H 2.76, H 3.01", "H 2.86, H 2.89, H 2.96", "H 2.66"], "heights_over_the_clean_slab's_highest_atom_but_H_ang": [3.48, 3.51, 3.42, 3.43], "largest_move_of_a_slab_atom_but_H_ang": 0.03, "bader_charge_e": -0.35, "atoms'_Hirshfeld_moments_muB": [-0.2, 0.2, 0.2, -0.2], "moment_of_the_cell_muB": 0.0, "work_function_eV": 4.75, "binding_within_the_cluster_lifted_off_and_frozen_eV": 8.34, "binding_of_that_frozen_cluster_to_the_slab_eV": 0.82, "distance_to_its_periodic_image_ang": 6.2, "atoms_from_its_middle_ang": ["Sb -1.59 -1.12 0.02", "Sb -1.13 1.62 0.05", "Sb 1.13 -1.62 -0.04", "Sb 1.58 1.13 -0.03"], "nearest_slab_atoms_ang": ["H -2.28 -1.70 -2.43", "H 2.71 1.21 -2.43", "H -2.25 1.17 -2.44", "H 2.69 -1.73 -2.44", "H 0.26 -0.29 -2.45", "H 0.27 -3.12 -2.44", "H 0.25 2.59 -2.44"]}, "heaped": {"shape": "three-dimensional", "raised_atoms": 1, "distances_between_neighbours_ang": [2.82, 2.82, 2.82, 2.83, 2.83, 2.83], "each_atom's_nearest_in_the_slab_ang": ["H 3.00, H 3.02, H 3.06", "H 3.01, H 3.02, H 3.07", "H 5.12", "H 3.01, H 3.02, H 3.06"], "heights_over_the_clean_slab's_highest_atom_but_H_ang": [3.53, 3.53, 5.85, 3.53], "largest_move_of_a_slab_atom_but_H_ang": 0.0, "bader_charge_e": 0.02, "atoms'_Hirshfeld_moments_muB": [0.0, 0.0, 0.0, 0.0], "moment_of_the_cell_muB": 0.0, "work_function_eV": 3.18, "binding_within_the_cluster_lifted_off_and_frozen_eV": 10.52, "binding_of_that_frozen_cluster_to_the_slab_eV": 0.25, "distance_to_its_periodic_image_ang": 7.8, "atoms_from_its_middle_ang": ["Sb -0.82 1.40 -0.58", "Sb 1.63 0.01 -0.58", "Sb 0.00 0.00 1.74", "Sb -0.80 -1.42 -0.58"], "nearest_slab_atoms_ang": ["H -1.69 0.00 -3.09", "H 0.85 1.47 -3.09", "H 0.85 -1.47 -3.09", "H -1.69 2.93 -3.09", "H -1.69 -2.93 -3.09", "H 3.39 0.00 -3.09"]}}, "lone_adatom": {"binding_against_the_free_atom_eV": {"PBEsol": 1.18, "r²SCAN+rVV10": 0.9, "RPBE": 0.17}, "in_PBEsol": {"each_atom's_nearest_in_the_slab_ang": ["N 2.13, N 2.13"], "heights_over_the_clean_slab's_highest_atom_but_H_ang": [1.75], "largest_move_of_a_slab_atom_but_H_ang": 0.2, "bader_charge_e": 0.71, "atoms'_Hirshfeld_moments_muB": [0.0], "moment_of_the_cell_muB": 0.0, "work_function_eV": 3.02}}, "free_atom's_unpaired_electrons": {"PBEsol": 3.0, "r²SCAN+rVV10": 3.0, "RPBE": 3.0}, "clean_slab_in_PBEsol": {"work_function_eV": 2.85}, "other_runs": "Those of the lone adatom, the clean slab and the other references are in this pair's record of two atoms, and each smaller cluster's in its own.", "notes_on_the_results": {"doubts": ["The lone adatom is only metastable. A separate search found one that stretches or opens a bond of the surface, and is more strongly bound by 0.41 eV in r²SCAN+rVV10 (31% of its binding) and 0.47 eV in RPBE (73% of its binding).", "No energy in RPBE is given that would use PBEsol's flat cluster of 3. ", "The program questioned the state or energy of the lone adatom in r²SCAN+rVV10 (lower_energy_magnetic_state), the flat cluster of 3 in r²SCAN+rVV10 (lower_energy_magnetic_state), the heaped cluster of 3 in r²SCAN+rVV10 (lower_energy_magnetic_state), the heaped cluster in r²SCAN+rVV10 (lower_energy_magnetic_state) and the clean slab in r²SCAN+rVV10 (lower_energy_magnetic_state).", "The clean slab is magnetic in r²SCAN+rVV10, which may be an artefact, and the energies there include whatever of that magnetism the metal quenches."]}, "run_times": ["relaxations with a learned potential, and not DFT, 5 runs (112 atoms): 1 to 20 s each on one shared H100.", "search for a cluster's structures on the learned potential PET-MAD-S v1.6.0 (112 atoms): 654 s on 8 vCPUs (AMD EPYC).", "search for a cluster's structures on the learned potential PET-OMat-S v1.0.0 (112 atoms): 365 s on 8 vCPUs (AMD EPYC).", "PBEsol points of a first look at a cluster, in the DFT code, 8 runs (112 atoms): 95 to 336 s each on 8 vCPUs (AMD EPYC, AMD EPYC 9755, Intel Xeon).", "PBEsol points of a first look at a cluster (first steps chosen on PET-MAD-S v1.6.0, corrected to them), in the DFT code, 5 runs (112 atoms): 116 to 165 s each on 8 vCPUs (AMD EPYC, AMD EPYC 9755).", "PBEsol points of a first look at a cluster (first steps chosen on PET-OMat-S v1.0.0, corrected to them), in the DFT code, 4 runs (112 atoms): 132 to 208 s each on 8 vCPUs (AMD EPYC 9755, Intel Xeon).", "PBEsol points that relax a cluster, with the search for lower states (first steps chosen on PET-MAD-S v1.6.0, corrected to them), in the DFT code, 2 runs (112 atoms): 657 to 1,125 s each on 32 vCPUs (Intel Xeon).", "PBEsol points that relax a cluster, with the search for lower states (first steps chosen on PET-OMat-S v1.0.0, corrected to them), in the DFT code (112 atoms): 1,010 s on 32 vCPUs (AMD EPYC).", "PBEsol points that relax a cluster, with the search for lower states, in the DFT code (112 atoms): 421 s on 32 vCPUs (Intel Xeon).", "search for a cluster's structures at the lone adatom's depth, on the learned potential PET-MAD-S v1.6.0 (112 atoms): 203 s on 16 vCPUs (Intel Xeon).", "search for a cluster's structures at the lone adatom's depth, on the learned potential PET-OMat-S v1.0.0 (112 atoms): 284 s on 16 vCPUs (AMD EPYC).", "PBEsol points of a first look at a cluster (first steps chosen on PET-MAD-S v1.6.0, corrected to them), in the DFT code, 4 runs (112 atoms): 19 to 26 s each on one H100.", "PBEsol points of a first look at a cluster (first steps chosen on PET-OMat-S v1.0.0, corrected to them), in the DFT code, 4 runs (112 atoms): 17 to 29 s each on one H100.", "r²SCAN+rVV10 points that relax a cluster, with the search for lower states (first steps chosen on PET-MAD-S v1.6.0, corrected to them), in the DFT code (112 atoms): 2,515 s on 32 vCPUs (AMD EPYC).", "RPBE points that relax a cluster, with the search for lower states (first steps chosen on PET-MAD-S v1.6.0, corrected to them), in the DFT code (112 atoms): 1,666 s on 32 vCPUs (AMD EPYC).", "PBEsol single points of a cluster lifted off its slab, with the search for lower states, in the DFT code, 2 runs (4 atoms): 17 to 28 s each on 8 vCPUs (Intel Xeon).", "r²SCAN+rVV10 points that relax a cluster, with the search for lower states, in the DFT code (112 atoms): 1,177 s on 32 vCPUs (AMD EPYC).", "RPBE points that relax a cluster, with the search for lower states, in the DFT code (112 atoms): 850 s on 32 vCPUs (AMD EPYC)."]}